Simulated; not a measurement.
{"subject": "Segregation of Si to the Σ7 (21-30)[0001] symmetric tilt boundary of Ru (hcp)", "series": ["Guests at the Σ7 (21-30)[0001] symmetric tilt boundary of Ru (hcp), in which the guest changes", "Si at the grain boundaries of Ru (hcp), in which the boundary changes", "Si at the Σ7 (21-30)[0001] symmetric tilt boundary of hcp metals, in which the host changes"], "method": "Plane-wave PAW r²SCAN, at a cutoff of 450 eV, with no spin–orbit coupling, zero-point energy or entropy. The periodic cell has 108 sites and one guest for every 0.61 nm² of the boundary, 8.3 Å from its images. Its size is fixed, and its second boundary, whose atoms are held, is 12.2 Å away. The learned potential PET-MAD proposed forms at the boundary from 80 starts. r²SCAN relaxed 7 of those forms, mostly the likeliest to be lowest. The perfect crystal, in a cell of 96 sites, was searched likewise. The starts had the guest both on sites and in holes, and an atom that it replaces goes to the perfect crystal. A guest beside a vacancy wasn't tried, and a large one may lie lower there. Relaxations ran to 0.015 eV/Å, looser than the program's default, on 6 k-points with a Gaussian smearing of 0.25 eV. Each energy is a single point on 39 k-points, at a smearing of 0.15 eV, with a search for lower electronic states, extrapolated to no smearing. In those the program solves a few k-points and interpolates to the rest, which isn't its default, and the search's trials take a coarser mesh. The other cells' meshes are about as dense. The other methods are such single points on r²SCAN's lowest structures, scaled to their own volume of Ru: PBEsol (360 eV, lengths × 0.9954) and RPBE (360 eV, lengths × 1.0116). Neighbours are an element's atoms up to 1.25 times as far as its nearest. A segregation energy is a form's energy less that of the guest's lowest form in the perfect crystal, so a negative one means that the boundary binds it. Whether the guest would dissolve or precipitate isn't tested.", "known_errors": "In our tests on 14 cases in metals, twice the area moved the lowest segregation energy by 0.04 eV on average (6% of the mean size, and at most 0.20 eV), and the change in the work of separation by 0.05 eV on average (5% of the mean size, and at most 0.39 eV). Harder searches on other potentials found a form over 0.05 eV lower, in the bulk or at the boundary, in none of 40 random cases, and on the faces in 1 of 40.", "lab_check": "This sort missed its lab check, of segregation energies in metals. Differences between guests' enthalpies in one metal were off by 0.43 eV, or 139% of their measured size. The median of three of our higher-energy boundaries stood for a polycrystal. Ours is the lowest site's energy at 0 K, while a measurement is made hot, and averages over many sites.", "clean_boundary": {"method": "r²SCAN", "crystal": "hcp", "sigma": 7, "disorientation_deg": 21.79, "energy_J_m2": 1.841, "excess_volume_A": 0.29, "work_of_separation_J_m2": 5.22, "roomiest_hole_radius_A": 2.02, "roomiest_hole_radius_in_the_bulk_A": 1.89, "repeat_in_coincidence_cells": 1, "found_by": "A search of 1,330 trials on interatomic potentials, ranked by the learned PET-MAD, varied the grains' slide, the boundary's number of atoms and its repeat, at the crystal's composition. r²SCAN relaxed the lowest candidates, and this is the lowest of those that ended soundly, or the simplest that ties with it."}, "in_the_perfect_crystal": [{"form": "in place of Ru", "r²SCAN": {"site_without_the_guest": {"neighbours": "12 Ru at a mean 2.67 Å", "Voronoi_volume_A3": 13.5}, "guest_to_neighbours_A": {"Ru": [2.64, 2.64, 2.64, 2.64, 2.64, 2.64, 2.71, 2.71, 2.71, 2.71, 2.71, 2.71]}, "guest_Voronoi_volume_A3": 13.5, "largest_move_of_the_host_A": 0.02, "guest_Bader_charge_e": 0.35}}], "at_the_boundary": [{"form": "in place of Ru, 0.6 Å from the plane", "such_places_per_nm2": 3.28, "r²SCAN": {"site_without_the_guest": {"neighbours": "9 Ru at a mean 2.61 Å", "Voronoi_volume_A3": 14.0}, "guest_to_neighbours_A": {"Ru": [2.34, 2.4, 2.51, 2.53, 2.56, 2.56, 2.61, 2.61, 2.7]}, "guest_Voronoi_volume_A3": 13.3, "largest_move_of_the_host_A": 0.21, "guest_Bader_charge_e": 0.59, "segregation_energy_eV": -1.37}}, {"form": "in place of Ru, 1.8 Å from the plane (the tightest site)", "such_places_per_nm2": 3.28, "r²SCAN": {"site_without_the_guest": {"neighbours": "11 Ru at a mean 2.64 Å", "Voronoi_volume_A3": 13.3}, "guest_to_neighbours_A": {"Ru": [2.33, 2.44, 2.51, 2.56, 2.56, 2.6, 2.71, 2.71, 2.87, 2.87, 2.88]}, "guest_Voronoi_volume_A3": 13.2, "largest_move_of_the_host_A": 0.13, "guest_Bader_charge_e": 0.61, "segregation_energy_eV": -1.14}}, {"form": "in place of Ru, 0.6 Å from the plane", "such_places_per_nm2": 3.28, "r²SCAN": {"site_without_the_guest": {"neighbours": "11 Ru at a mean 2.63 Å", "Voronoi_volume_A3": 13.4}, "guest_to_neighbours_A": {"Ru": [2.49, 2.51, 2.57, 2.61, 2.65, 2.65, 2.65, 2.68, 2.68, 2.68, 2.68]}, "guest_Voronoi_volume_A3": 13.1, "largest_move_of_the_host_A": 0.12, "guest_Bader_charge_e": 0.4, "segregation_energy_eV": -0.86}}, {"form": "in place of Ru, 1.1 Å from the plane", "such_places_per_nm2": 3.28, "r²SCAN": {"site_without_the_guest": {"neighbours": "9 Ru at a mean 2.69 Å", "Voronoi_volume_A3": 15.2}, "guest_to_neighbours_A": {"Ru": [2.36, 2.49, 2.49, 2.5, 2.66, 2.67, 2.67, 2.74]}, "guest_Voronoi_volume_A3": 14.3, "largest_move_of_the_host_A": 0.33, "guest_Bader_charge_e": 0.56, "segregation_energy_eV": -0.52}}, {"form": "in place of Ru, 2.0 Å from the plane", "such_places_per_nm2": 3.28, "r²SCAN": {"site_without_the_guest": {"neighbours": "11 Ru at a mean 2.65 Å", "Voronoi_volume_A3": 13.7}, "guest_to_neighbours_A": {"Ru": [2.5, 2.53, 2.58, 2.61, 2.61, 2.65, 2.65, 2.67, 2.67, 2.68, 2.89]}, "guest_Voronoi_volume_A3": 13.5, "largest_move_of_the_host_A": 0.12, "guest_Bader_charge_e": 0.39, "segregation_energy_eV": -0.5}}, {"form": "interstitial, 0.7 Å from the plane", "such_places_per_nm2": 3.28, "r²SCAN": {"nearest_site_of_the_clean_cell_A": 1.77, "guest_to_neighbours_A": {"Ru": [2.2, 2.24, 2.36, 2.47, 2.53, 2.54, 2.6, 2.61, 2.64]}, "guest_Voronoi_volume_A3": 11.7, "largest_move_of_the_host_A": 0.44, "guest_Bader_charge_e": 1.01, "segregation_energy_eV": -0.43}}, {"form": "in place of Ru, 1.0 Å from the plane (the roomiest site)", "such_places_per_nm2": 3.28, "r²SCAN": {"site_without_the_guest": {"neighbours": "13 Ru at a mean 2.87 Å", "Voronoi_volume_A3": 16.5}, "guest_to_neighbours_A": {"Ru": [2.57, 2.6, 2.65, 2.74, 2.74, 2.91, 2.91, 2.92, 2.92, 3.08, 3.08, 3.11]}, "guest_Voronoi_volume_A3": 16.4, "largest_move_of_the_host_A": 0.18, "guest_Bader_charge_e": 0.31, "segregation_energy_eV": -0.22}}], "lowest_form": {"segregation_energy_eV": {"r²SCAN": -1.37, "PBEsol": -1.42, "RPBE": -1.31}, "agreement": "The methods agree on the sign. In r²SCAN, PBEsol and RPBE the boundary binds the guest. They span 0.11 eV, or 8% of the largest."}, "cohesion": {"method": "The cell is parted at the weakest cut that was found for the clean boundary (others may be as weak) by 13 Å of vacuum, with a dipole correction, and relaxed. The change in the work of separation is the guest's energy on the faces less that in its lowest form at the boundary (Rice and Wang's measure), so a positive one strengthens it and a negative one embrittles it. This is ideal brittle parting, with no plasticity, and it matters only as far as the guest gathers there. r²SCAN relaxed 5 of the potential's forms on the faces. Some places that would also draw an added Ru atom out of the perfect crystal aren't counted for an added guest.", "lab_check": "This sort passed its lab check, of the sign of a guest's effect on cohesion in metals. Most of those measurements are loose, and the size of the change is unchecked.", "doubts": ["Some of these results are doubtful; see the notes after them."], "with_the_guest_in_its_lowest_form_on_or_just_under_either_face": {"form": "in place of Ru, 0.2 Å beneath the outermost plane of a face", "r²SCAN": {"site_without_the_guest": {"neighbours": "7 Ru at a mean 2.62 Å"}, "guest_to_neighbours_A": {"Ru": [2.46, 2.52, 2.52, 2.52, 2.56, 2.56, 2.67]}, "largest_move_of_the_host_A": 0.08, "guest_Bader_charge_e": 0.27, "change_in_work_function_eV": 0.07, "segregation_energy_eV": -1.92}, "change_in_work_of_separation_eV_per_guest": {"r²SCAN": -0.55, "PBEsol": -0.65, "RPBE": -0.52}, "at_this_coverage": {"r²SCAN": {"J_m2": -0.14, "percent_of_the_clean_work": -2.8}}, "agreement": "The methods agree on the sign. In r²SCAN, PBEsol and RPBE it lowers the work of separation of the boundary. They span 0.13 eV, or 20% of the largest."}, "with_the_guest_left_where_that_cut_finds_it": {"form": "in place of Ru, 0.2 Å beneath the outermost plane of a face", "r²SCAN": {"site_without_the_guest": {"neighbours": "5 Ru at a mean 2.57 Å"}, "guest_to_neighbours_A": {"Ru": [2.4, 2.45, 2.48, 2.48, 2.52]}, "largest_move_of_the_host_A": 0.08, "guest_Bader_charge_e": 0.32, "change_in_work_function_eV": 0.16, "segregation_energy_eV": -1.61}, "change_in_work_of_separation_eV_per_guest": {"r²SCAN": -0.23, "PBEsol": -0.22, "RPBE": -0.12}, "at_this_coverage": {"r²SCAN": {"J_m2": -0.06, "percent_of_the_clean_work": -1.2}}, "agreement": "The methods agree on the sign. In r²SCAN, PBEsol and RPBE it lowers the work of this parting, which isn't the easiest. They span 0.11 eV, or 48% of the largest."}, "notes_on_the_results": {"doubts": ["In r²SCAN, PBEsol and RPBE, on the faces, the cell without the guest is magnetic, which may be an artefact."]}}, "structure": {"about": "The lowest form at the boundary, relaxed in r²SCAN, in Å, from the guest outwards. The boundary is normal to z.", "cell": [[4.262, 7.154, 0.0], [-4.262, 7.154, 0.0], [0.0, 0.0, 24.483]], "atoms": "Si 0.00 0.00 0.00; Ru 0.00 0.32 2.31; Ru 0.00 0.57 -2.34; Ru 0.00 2.51 -0.17; Ru 0.00 -2.12 -1.37; Ru 2.17 -0.51 -1.25; Ru -2.17 -0.51 -1.25; Ru 2.17 -0.77 1.23; Ru -2.17 -0.77 1.23; Ru 0.00 -2.36 1.30; Ru 2.17 1.84 1.68; Ru -2.18 1.85 1.68; Ru 2.13 2.06 -1.91; Ru -2.13 2.05 -1.91; Ru 2.15 -3.12 -0.06; Ru -2.15 -3.12 -0.06; Ru 0.00 2.80 3.02; Ru 0.00 -1.51 -4.05; Ru 2.12 -0.27 3.80; Ru -2.12 -0.28 3.80; Ru 0.00 -1.81 3.97; Ru 0.00 3.07 -3.11; Ru 2.14 -2.55 -2.85; Ru -2.14 -2.55 -2.86; Ru 2.12 0.03 -3.84; Ru -2.12 0.03 -3.84; Ru 2.13 -2.86 2.78; Ru -2.13 -2.86 2.78; Ru 0.00 -4.54 -0.25; Ru 0.00 4.81 1.32; Ru 0.00 0.73 4.94; Ru 0.00 1.05 -4.99; Ru 0.00 -4.07 -3.12; Ru 0.00 5.04 -1.36; Ru 0.00 -4.35 3.03; Ru 2.13 2.25 4.52; Ru -2.13 2.25 4.52; Ru 2.13 2.56 -4.59; Ru -2.13 2.56 -4.59; Ru -2.13 -2.03 -5.52; Ru 2.13 -2.03 -5.53; Ru 2.12 -2.34 5.46; Ru -2.13 -2.34 5.46; Ru 0.00 3.26 5.72; Ru 0.00 5.34 4.00; Ru 2.13 0.21 6.42; Ru -2.13 0.21 6.42; Ru 0.00 -3.56 -5.77; Ru 0.00 3.59 -5.77; Ru 0.00 -1.32 6.68; Ru 0.00 -0.99 -6.74; Ru 2.13 0.55 -6.49; Ru -2.13 0.55 -6.49; Ru 0.00 -3.89 5.72; Ru 0.00 -6.93 0.06; Ru 0.00 5.65 -4.07; Ru 0.00 -6.61 -2.43; Ru 0.00 -6.88 2.46; Ru 0.00 1.22 7.60; Ru 0.00 1.57 -7.67; Ru 0.00 -6.11 -5.01; Ru 2.13 2.75 7.20; Ru -2.13 2.75 7.20; Ru 0.00 -6.42 4.98; Ru -2.13 3.08 -7.24; Ru 2.13 3.08 -7.24; Ru 2.13 -1.86 8.14; Ru -2.13 -1.86 8.14; Ru 2.13 -1.49 -8.22; Ru -2.13 -1.49 -8.22; Ru 0.00 5.83 6.68; Ru 0.00 -3.04 -8.40; Ru 0.00 -3.39 8.36; Ru 0.00 6.16 -6.74; Ru 0.00 3.76 8.36; Ru 0.00 4.11 -8.40; Ru -2.13 0.68 9.09; Ru 2.13 0.68 9.09; Ru 0.00 -0.85 9.37; Ru 0.00 -0.45 -9.45; Ru 2.13 1.04 -9.18; Ru -2.13 1.04 -9.18; Ru 0.00 -5.58 -7.68; Ru 0.00 -5.94 7.62; Ru 0.00 1.72 10.25; Ru 2.13 3.24 9.80; Ru -2.13 3.24 9.80; Ru -2.13 -3.57 -9.76; Ru 2.13 -3.57 -9.76; Ru 0.00 2.03 -10.55; Ru 2.13 -1.34 10.86; Ru -2.13 -1.34 10.86; Ru -2.13 -0.94 -10.94; Ru 2.13 -0.94 -10.94; Ru 0.00 -2.54 -10.98; Ru 0.00 6.30 9.38; Ru 0.00 -2.92 10.98; Ru 0.00 6.70 -9.46; Ru 0.00 -5.44 10.25; Ru 0.00 -5.12 -10.55; Ru 0.00 4.23 10.98; Ru 0.00 4.61 -10.98; Ru -2.13 1.20 11.89; Ru 2.13 1.19 11.89; Ru 0.00 -0.26 12.14; Ru -2.13 3.56 -12.14; Ru 2.13 3.56 -12.14; Ru 0.00 6.89 12.14"}, "run_times": ["relaxations with the learned potential PET-MAD, which propose the guest's sites, 3 runs (96 to 108 atoms): 144 to 390 s each on 16 vCPUs (AMD EPYC).", "r²SCAN relaxation, 12 runs (96 to 109 atoms): 79 to 464 s each on 8 vCPUs (AMD EPYC).", "r²SCAN single point, with a search for lower electronic states, in the DFT code, 2 runs (96 atoms): 659 to 755 s each on 8 vCPUs (AMD EPYC).", "PBEsol stresses of the perfect crystal, for its lattice, in the DFT code (2 atoms): 13 s on 16 vCPUs (AMD EPYC).", "PBEsol single point, with a search for lower electronic states, in the DFT code, 4 runs (96 to 108 atoms): 295 to 519 s each on 8 vCPUs (AMD EPYC).", "RPBE stresses of the perfect crystal, for its lattice, in the DFT code (2 atoms): 13 s on 16 vCPUs (AMD EPYC).", "RPBE single point, with a search for lower electronic states, in the DFT code, 4 runs (96 to 108 atoms): 255 to 599 s each on 8 vCPUs (AMD EPYC).", "r²SCAN single point, with a search for lower electronic states, in the DFT code, 11 runs (108 to 109 atoms): 36 to 142 s each on one H200.", "r²SCAN single point, with a search for lower electronic states, in the DFT code (108 atoms): 41 s on one H100.", "r²SCAN relaxation, in which at least one calculation stopped for want of memory: 272 s on 8 vCPUs (AMD EPYC).", "r²SCAN relaxation (108 atoms): 410 s on 16 vCPUs (AMD EPYC).", "r²SCAN relaxation, 5 runs (108 to 109 atoms): 21 to 27 s each on one H200.", "r²SCAN relaxation (108 atoms): 30 s on one H100.", "PBEsol single point, with a search for lower electronic states, in the DFT code (108 atoms): 51 s on one H100.", "PBEsol single point, with a search for lower electronic states, in the DFT code, 2 runs (108 atoms): 54 to 59 s each on one H200.", "RPBE single point, with a search for lower electronic states, in the DFT code, 3 runs (108 atoms): 45 to 53 s each on one H200."]}